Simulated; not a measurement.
{"film": "amorphous In–Ga–Zn oxide (In:Ga:Zn = 3:1:2)", "defect": "one H in an oxygen vacancy", "series": "Single H atoms in oxygen vacancies in amorphous In–Ga–Zn oxide (In:Ga:Zn = 3:1:2), from site to site", "method": "Plane-wave PAW DFT in our DFT code, at the one k-point (¼, ¼, ¼) and at the film's own fixed lattice. r²SCAN found the structures, with the middle of a smooth cutoff at 330 eV in the searches and then at 540 eV. HSE06, DD-PBE0 and HISS are single points at those structures, at 510 eV. DD-PBE0 has 1/ε∞ = 0.26 of exact exchange, by the film's calculated ε∞, and HISS is a double range-separated hybrid. An even number of electrons was relaxed without spin, and then tested for a lower magnetic state in r²SCAN, but in the hybrids only at saddles with a narrow gap. \"HSE06, relaxed\" is no single point, but has each structure converged again in HSE06. At each charge DFT relaxed starting structures about the site, and for a full shell that stayed there a learned potential proposed more. The lowest form at the site was taken, which needn't be the lowest in the cell. Where hops were searched, it then settled, step by step, into any lower minimum that it reaches with its electrons kept, either over less than 0.2 eV or, if that minimum is no hop away, by a way no higher than its lowest hop. Values are for the settled form unless they say otherwise. Only forms with the H on metal were searched, and a hydroxyl beside trapped electrons may lie lower. Further electrons count as the defect's if a metal within 4.2 Å of the H has a good share of them, so their trap may be a new bond beside it. Some starts at −1 moved metals or an O by 1 to 3 Å to make room for one, and how fast such a form arises is unknown. The learned potential followed up only the first round of those starts, and only where that gave a new or lower form. A hop moves an O or H by over 1.5 Å to another site, or changes what an H is bonded to. It keeps any trapped electrons at every minimum and saddle on its way, and in r²SCAN has a barrier back of at least 0.15 eV. Its barrier is r²SCAN's highest saddle over the start, with no zero-point energy or correction for images. Where it has several, those within 0.1 eV of that one were tested too, and some lower ones, as where its prefactor is large. Its rate adds the waiting time over any of them that lengthens the wait by a quarter or more in some method. An untested one may still be the slowest. A rate is along that one way, and counts no time in any minimum but the start. A hop's end may fall further. A single hop may be undone, so these aren't the activation energies of diffusion. Climbing-image nudged elastic bands (NEBs) ran towards the likeliest neighbouring minima. A saddle was sought at each hump, and any that converged was relaxed down both sides, until saddles, or NEBs with no hump, joined the two ends, or a few rounds had run. The lowest hops found are given, with each sort of end in turn. Rates are from harmonic transition-state theory with quantum modes and no thermal expansion, times Skodje and Truhlar's tunnelling factor for a parabolic barrier. A prefactor is one saddle's rate divided by exp(−barrier/kT), so it includes the zero-point energy, which the barrier leaves out. Every method's rate has r²SCAN's prefactor, in which any other mode within 15 cm⁻¹ of zero counts as 15. The modes are the whole cell's, at the lower cutoff. Structures and charges are r²SCAN's. In, Ga and Zn count as bonded to O within 2.65, 2.35 and 2.5 Å, and to H within 2.45, 2.2 and 2.25. A bond to O is broken or made if it passes that by 0.15 Å on both sides. Coordinates are in Å from the O, the vacant site, the H or the middle of two H.", "film's_making": "The film is modelled by 7 cubic, periodic and stoichiometric cells of 168 atoms, with no surface and no hydrogen of their own. A learned potential cooled each from a melt, at 10 K/ps from 1,900 to 700 K, at no pressure. 1 more of this film's cells was dropped for beginning to crystallise. r²SCAN relaxed the cells to zero pressure, though a cube keeps a shear stress of about 1 GPa, and aged them: it put a vacancy (neutral, and +2) or a proton at each O, or a hydride beside each metal atom, relaxed, undid that and relaxed again, and kept any form that was over 0.04 eV lower with no O–O or metal–metal bond. A wider search can still find lower ones. A sputtered or ALD film isn't made so, and its structure may differ.", "known_errors": "At 34 sites r²SCAN's search was repeated with twice the effort and another seed. Of their 50 lowest barriers, 37 stayed within 0.05 eV. The rest moved by a median of 24%, and three several-fold, mostly as the defect began in another form. At the full cutoff and with opposite finite differences, 12 hops' r²SCAN prefactors moved by 0.08 of a decade (root mean square; 20%), but the harmonic approximation itself wasn't tested. Converged again in cells eight times as large, in r²SCAN at the lower cutoff, 61 barriers moved by 0.10 eV (root mean square; 12% of their mean), and most where the defect rearranges the film widely. Nine more had saddles whose filled level lay over r²SCAN's conduction edge or within 0.3 eV of it, and at least four of those ionised. Even with their electrons kept at the defect, the nine fell by 25% on average (17% in HSE06 at those structures), and two by over 75%. At the same structures, 31 r²SCAN barriers differed in VASP by 0.05 eV (root mean square; 6%). Against the RPA at the same structures, 36 barriers of defects with H were on average 12% lower in r²SCAN, and 7 to 8% in HSE06 and DD-PBE0, while HISS's scattered by 12%. For 24 of bare vacancies, the root mean square difference was 5% in HSE06 and DD-PBE0, 10% in r²SCAN and 14% in HISS.", "lab_check": "We found no measured barrier or rate that is known to be this defect's, so these values are unchecked. Models of films' anneals and transistors' drift that were built on like calculations have missed their tests against measurements.", "cell": {"atoms": "In36 Ga12 Zn24 O96", "side_Å": 12.86, "film's_density_g/cm³": 6.19}, "site": "cell 6, site 90 (In3), an O that was chosen at random, apart from its cell's others", "charges": [{"charge": "+1", "start": {"vacant_O_site_in_the_perfect_film": {"its_metals_(and_how_many_O_each_has)": "In at 2.09 Å (5 O), In at 2.10 Å (5 O), In at 2.15 Å (5 O)", "Bader_charge_e": -1.26, "electron's_potential_energy_over_the_mean_at_O_eV": 0.07}, "hydrogen_is": "H on metal", "hydrogen": [{"nearest_O_Å": 2.914, "its_metals": "In at 1.87 Å (4 O), In at 2.10 Å (4 O)", "Bader_charge_e": -0.44}]}, "search": "48 relaxations at neighbouring places, 28 NEBs and 31 saddles", "hops": [{"hop": "from H on metal to a hydroxyl", "saddles_on_the_way": 1, "H_moves_Å": [1.93], "film's_change": {"furthest_move": "Zn by 0.59 Å", "move_over_0.5_Å": "1 Zn and 1 O", "bonds_broken": "1 In–O and 3 Zn–O", "bonds_made": "1 Zn–O"}, "saddle": {"its_unstable_mode_moves_most": "H", "hydrogen": [{"nearest_O_Å": 1.435, "next_O_Å": 2.96, "between_those_O_Å": 3.33, "nearest_O's_metals": "Ga at 1.90 Å (4 O), Zn at 2.03 Å (4 O), In at 2.38 Å (5 O)", "its_metals": "In at 2.05 Å (4 O)", "Bader_charge_e": 0.0}], "atoms_within_3.5_Å_of_the_moving_H_xyz": "H 0.00 0.00 0.00; O -1.27 -0.48 -0.46; In 1.99 -0.37 -0.30; Zn -0.54 -2.17 -1.32; In -1.32 1.51 -1.75; In 0.66 2.72 0.65; O 1.41 -2.27 -1.28; O -1.26 2.69 -0.10; Ga -2.84 -0.81 0.56; O 0.17 1.34 -3.19", "imaginary_wavenumber_cm⁻¹": 1274}, "end": {"hydrogen_is": "a hydroxyl", "hydrogen": [{"nearest_O_Å": 0.976, "next_O_Å": 2.91, "between_those_O_Å": 2.99, "nearest_O's_metals": "Ga at 1.90 Å (4 O), Zn at 2.07 Å (4 O)", "Bader_charge_e": 0.56}], "trapped_electrons": {"of_the_highest_filled_level": "In with 4 O has 20% (and gains 0.63 e), In with 4 O has 15% (and gains 0.46 e)", "closest_of_those_metals": "In–In at 3.17 Å, against 3.69 in the perfect film"}}, "end_over_the_start_eV": {"r²SCAN": 0.33, "HSE06": 0.3, "DD-PBE0": 0.32, "HISS": 0.48, "HSE06, relaxed": 0.3}, "barrier_eV": {"r²SCAN": 1.22, "HSE06": 1.32, "DD-PBE0": 1.35, "HISS": 1.6, "HSE06, relaxed": 1.32}, "barrier's_range_across_methods": {"eV": 0.38, "percent_of_their_mean": 28}, "repeats": [{"method": "Exact exchange with RPA correlation in our DFT code, on r²SCAN's orbitals, with a screening cutoff of 200 eV and at the same k-point and structures. The program warns of so coarse a mesh, but in one InGaZnO₄ cell a 2×2×2 one moved a level and two barriers by under 0.01 eV (about 1% of a barrier).", "barrier_eV": 1.48}], "zero-point_change_eV": -0.08, "rates": {"100 °C": {"prefactor_THz": 1000.0, "log10_of_the_rate_per_second": {"r²SCAN": -1.4, "HSE06": -2.8, "DD-PBE0": -3.2, "HISS": -6.6, "HSE06, relaxed": -2.8}, "range_in_decades": 5.2, "H's_rate_over_D's": 3.6}, "250 °C": {"prefactor_THz": 340.0, "log10_of_the_rate_per_second": {"r²SCAN": 2.8, "HSE06": 1.8, "DD-PBE0": 1.6, "HISS": -0.9, "HSE06, relaxed": 1.8}, "range_in_decades": 3.7, "H's_rate_over_D's": 2.1}, "400 °C": {"prefactor_THz": 230.0, "log10_of_the_rate_per_second": {"r²SCAN": 5.2, "HSE06": 4.5, "DD-PBE0": 4.3, "HISS": 2.4, "HSE06, relaxed": 4.5}, "range_in_decades": 2.9, "H's_rate_over_D's": 1.8}}}, {"hop": "from H on metal to a hydroxyl", "saddles_on_the_way": 3, "H_moves_Å": [2.79], "film's_change": {"furthest_move": "O by 1.38 Å", "move_over_0.5_Å": "3 O, 3 In and 1 Zn", "bonds_broken": "3 In–O and 2 Zn–O", "bonds_made": "3 In–O and 1 Zn–O"}, "saddle": {"its_unstable_mode_moves_most": "H", "hydrogen": [{"nearest_O_Å": 1.458, "its_metals": "In at 1.88 Å (4 O)", "Bader_charge_e": 0.07}], "atoms_within_3.5_Å_of_the_moving_H_xyz": "H 0.00 0.00 0.00; O -0.73 0.05 1.26; In 1.00 0.89 -1.33; Zn -0.97 2.18 0.88; Ga -2.20 -1.11 1.36; O 0.28 2.87 -0.47; O 2.68 1.68 -0.06; O -3.00 -1.12 -0.27; Zn 2.74 0.79 1.67; In -0.32 0.41 3.33; O 3.25 -0.85 0.77", "imaginary_wavenumber_cm⁻¹": 1028}, "end": {"hydrogen_is": "a hydroxyl", "hydrogen": [{"nearest_O_Å": 0.97, "next_O_Å": 3.12, "between_those_O_Å": 3.64, "nearest_O's_metals": "Ga at 1.94 Å (4 O), In at 2.17 Å (5 O)", "Bader_charge_e": 0.58}], "trapped_electrons": {"of_the_highest_filled_level": "In with 3 O has 28% (and gains 0.83 e), In with 4 O has 9% (and gains 0.25 e)", "closest_of_those_metals": "In–In at 2.96 Å, against 3.07 in the perfect film"}}, "end_over_the_start_eV": {"r²SCAN": 0.44, "HSE06": 0.59, "DD-PBE0": 0.61, "HISS": 0.85, "HSE06, relaxed": 0.6}, "barrier_eV": {"r²SCAN": 1.26, "HSE06": 1.48, "DD-PBE0": 1.51, "HISS": 1.79, "HSE06, relaxed": 1.49}, "barrier's_range_across_methods": {"eV": 0.54, "percent_of_their_mean": 36}, "zero-point_change_eV": -0.12, "rates": {"100 °C": {"prefactor_THz": 7400.0, "log10_of_the_rate_per_second": {"r²SCAN": -1.1, "HSE06": -4.1, "DD-PBE0": -4.5, "HISS": -8.4, "HSE06, relaxed": -4.3}, "range_in_decades": 7.3, "H's_rate_over_D's": 2.4}, "250 °C": {"prefactor_THz": 3100.0, "log10_of_the_rate_per_second": {"r²SCAN": 3.4, "HSE06": 1.2, "DD-PBE0": 1.0, "HISS": -1.8, "HSE06, relaxed": 1.1}, "range_in_decades": 5.2, "H's_rate_over_D's": 1.8}, "400 °C": {"prefactor_THz": 2200.0, "log10_of_the_rate_per_second": {"r²SCAN": 5.9, "HSE06": 4.3, "DD-PBE0": 4.1, "HISS": 1.9, "HSE06, relaxed": 4.2}, "range_in_decades": 4.0, "H's_rate_over_D's": 1.6}}, "notes": ["Its prefactor is unusually large, as the modes are much softer at the saddle. The harmonic rate may be too high, or another of its saddles may limit it."]}, {"hop": "H moves among the metals", "saddles_on_the_way": 4, "H_moves_Å": [3.04], "film's_change": {"furthest_move": "In by 0.85 Å", "move_over_0.5_Å": "2 In", "bonds_broken": "1 In–O", "bonds_made": "2 In–O"}, "saddle": {"its_unstable_mode_moves_most": "H", "hydrogen": [{"nearest_O_Å": 2.529, "its_metals": "Zn at 1.65 Å (4 O)", "Bader_charge_e": -0.43}], "atoms_within_3.5_Å_of_the_moving_H_xyz": "H 0.00 0.00 0.00; Zn -0.29 -0.64 -1.49; O -1.87 0.82 -1.50; O 1.69 -0.97 -1.97; O 0.51 -1.93 1.95; In -1.22 -2.34 0.96; O -0.41 -2.65 -0.95; Ga -2.95 0.55 -0.02; In 2.95 0.58 -1.24; O -2.96 -1.15 0.73; O 3.24 -0.31 0.56; In 1.68 -2.91 -0.96", "imaginary_wavenumber_cm⁻¹": 210}, "end": {"hydrogen_is": "H on metal", "hydrogen": [{"nearest_O_Å": 2.44, "its_metals": "Zn at 1.77 Å (4 O), In at 2.03 Å (5 O)", "Bader_charge_e": -0.47}]}, "end_over_the_start_eV": {"r²SCAN": 1.17, "HSE06": 1.17, "DD-PBE0": 1.17, "HISS": 1.22, "HSE06, relaxed": 1.18}, "barrier_eV": {"r²SCAN": 1.95, "HSE06": 2.08, "DD-PBE0": 2.08, "HISS": 2.19, "HSE06, relaxed": 2.09}, "barrier's_range_across_methods": {"eV": 0.24, "percent_of_their_mean": 12}, "zero-point_change_eV": -0.04, "other_saddles_that_slow_it": [{"over_r²SCAN's_highest_eV": {"r²SCAN": -0.1, "HSE06": -0.16, "DD-PBE0": -0.16, "HISS": -0.17}, "imaginary_wavenumber_cm⁻¹": 100, "zero-point_change_eV": -0.01, "prefactor_THz": {"100 °C": 8.9, "250 °C": 9.4, "400 °C": 9.6}}], "rates": {"100 °C": {"prefactor_THz": 110.0, "log10_of_the_rate_per_second": {"r²SCAN": -12.5, "HSE06": -14.1, "DD-PBE0": -14.1, "HISS": -15.6, "HSE06, relaxed": -14.2}, "range_in_decades": 3.1, "H's_rate_over_D's": 1.1}, "250 °C": {"prefactor_THz": 100.0, "log10_of_the_rate_per_second": {"r²SCAN": -5.1, "HSE06": -6.1, "DD-PBE0": -6.1, "HISS": -7.2, "HSE06, relaxed": -6.2}, "range_in_decades": 2.1, "H's_rate_over_D's": 1.1}, "400 °C": {"prefactor_THz": 99.0, "log10_of_the_rate_per_second": {"r²SCAN": -1.0, "HSE06": -1.8, "DD-PBE0": -1.8, "HISS": -2.6, "HSE06, relaxed": -1.8}, "range_in_decades": 1.5, "H's_rate_over_D's": 1.1}}, "notes": ["Its rates, and H's over D's (in r²SCAN), count the other saddle given too, while the barrier and the prefactor beside them are those of r²SCAN's highest alone. A height over it is from single points at both saddles, as the search left them, with spin tested only at a narrow gap. Relaxed HSE06 takes HSE06's."]}]}], "note_on_the_runs": "A run of rough relaxations has up to four, with the time of all and the steps of the longest.", "run_times": ["rough r²SCAN relaxations of a search, in our DFT code, 18 runs (168 atoms): 278 to 778 s each on 8 vCPUs (AMD EPYC).", "rough r²SCAN bands, with their saddles and descents, in our DFT code, 28 runs (168 atoms): 134 to 1,389 s each on 8 vCPUs (AMD EPYC).", "r²SCAN saddle search and single point, in our DFT code, 3 runs (168 atoms): 247 to 378 s each on 8 vCPUs (AMD EPYC).", "single points in HSE06, DD-PBE0, HISS, with the search for lower states, in our DFT code, 6 runs (168 atoms): 40 to 51 s each on one H200.", "HSE06 saddle search and single point, in our DFT code, 3 runs (168 atoms): 29 to 34 s each on one H200.", "r²SCAN relaxation and single point, in our DFT code, 3 runs (168 atoms): 230 to 251 s each on 8 vCPUs (AMD EPYC).", "HSE06 relaxation and single point, in our DFT code, 3 runs (168 atoms): 22 to 32 s each on one H200.", "the whole cell's rough r²SCAN force constants, by finite differences, in our DFT code, 4 runs (168 atoms): 181 to 224 s each on one H200.", "single point with r²SCAN, then the RPA, in our DFT code, 2 runs (168 atoms): 87 to 99 s each on one H200.", "the whole cell's rough r²SCAN force constants, by finite differences, in our DFT code (168 atoms): 197 s on one H100.", "single points in r²SCAN, HSE06, DD-PBE0, HISS, with the search for lower states, in our DFT code, 2 runs (168 atoms): 43 to 46 s each on one H100."]}